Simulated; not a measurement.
{"formula": "YHPo", "space_group": "P-6m2", "property": "band gap", "method": {"name": "HSE06, without phonons or spin–orbit coupling, but for the values that name the coupling", "program": "dft", "known_error": "We have no test against measurement on compounds of Po or At, and in our tests on 56 of Tl, Pb or Bi, HSE06 without spin–orbit coupling missed the measured gap by 0.5 eV on average, and was usually too wide."}, "notes": ["The change that spin–orbit coupling makes to the gap is from HSE06 made self-consistent with it.", "In our tests on 16 gaps under 4 eV, HSE06 with the coupling was 0.2 eV narrower than measured on average, and it can be 1 eV narrower in an ionic crystal.", "The remaining notes are on the crystal's structure and ground state.", "Nearly all the compounds of Po from which the hull is built are copies of like elements' compounds, so a missing competing phase is likelier than usual."], "values": {"band_gap_eV": 2.02, "gap_type": "indirect", "valence_top_at": "A", "conduction_bottom_at": "Γ", "least_direct_gap_eV": 2.17, "least_direct_gap_at": "A", "band_gap_with_spin_orbit_eV": 1.49, "least_direct_gap_with_spin_orbit_eV": 1.58}, "structure": {"cell": {"a": 4.071, "c": 4.364}, "sites": [["Y", "1a", 0, 0, 0], ["H", "1c", "1/3", "2/3", 0], ["Po", "1f", "2/3", "1/3", 0.5]], "relaxed_in": "r²SCAN", "starting_structure": "a guess, made by putting other elements into another crystal's structure, with its cell estimated from like compounds, by learned potentials and a fit to DFT's volumes"}, "ground_state": {"method": "r²SCAN", "program": "dft", "energy_above_hull_meV_per_atom": 0, "band_gap_eV": 1.87, "band_gap_with_spin_orbit_eV": 1.37, "magnetic_order": "none"}, "run_times": {"this_property": ["HSE06 single point with band energies (3 atoms, 6×6×6 k-mesh, bands at 2 k-points): 13 s on 16 vCPUs (Intel Xeon).", "HSE06 single point (3 atoms, 4×4×4 k-mesh): 6 s on 16 vCPUs (Intel Xeon).", "HSE06+SOC single point (3 atoms, 4×4×4 k-mesh): 27 s on 16 vCPUs (Intel Xeon).", "Together these used 12 vCPU-minutes."]}}